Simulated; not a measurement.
{"series": "Adsorption of the β-diketones on hydroxylated monoclinic ZrO₂(-111), with 4.5 bridging OH per nm²", "what_changes": "the end groups", "about": "These values are gathered from the members' own records, and the series may have further members that aren't given here. A pair of members is compared in the methods that have both. The methods disagree on it if two put it in opposite orders, each by more than any stated margin, and it's otherwise too close to tell if one is within that margin. Signs are counted likewise. A percentage is null where the mean size is within the margin. Agreement between methods doesn't show that they're right.", "quantities": [{"quantity": "adsorption energy, in eV", "methods_and_checks": ["Plane-wave PAW DFT, with one adsorbate in a periodic slab's cell. A learned potential proposed the poses, r²SCAN+rVV10 relaxed the best, and the other functionals took its lowest structure, which they relaxed again on metals and left as it was elsewhere, so another form may be lower in them. Each value is for the lowest structure found in which the adsorbate stays whole, counted from the clean slab and the free adsorbate, and is negative for binding. A member that reacted in every start, or in effect in its lowest structure, is missing. Reactions weren't searched for and no barrier was calculated, so a member with no remark on a lower product may be only metastable too. Members can also differ in their cell, as each one's coverage shows, and unlike surfaces in their slab's thickness and in how fully they're ended."], "members": [{"member": "Hacac", "note": "0.8 per nm²; O bonded to the surface's Zr at 2.13 Å, with 1 Zr–O bond of the slab opened; the search also met a lower product of a reaction, at -1.79 eV in r²SCAN+rVV10; its class is unchecked against measurements", "r²SCAN+rVV10": -1.29, "rev-vdW-DF2": -1.01, "RPBE-D3": -0.78, "HSE06-D3": -1.45, "ωB97M-V": -1.49}, {"member": "Htfac", "note": "0.8 per nm²; O bonded to the surface's Zr at 2.23 Å, with 2 Zr–O bonds of the slab opened; the search also met a lower product of a reaction, at -1.90 eV in r²SCAN+rVV10; its class is unchecked against measurements", "r²SCAN+rVV10": -1.7, "rev-vdW-DF2": -1.35, "RPBE-D3": -1.03, "HSE06-D3": -1.81, "ωB97M-V": -1.87}, {"member": "Hhfac", "note": "0.8 per nm²; O bonded to the surface's Zr at 2.15 Å, with 1 Zr–O bond of the slab opened; the search also met a lower product of a reaction, at -2.10 eV in r²SCAN+rVV10; its class is unchecked against measurements", "r²SCAN+rVV10": -1.64, "rev-vdW-DF2": -1.28, "RPBE-D3": -0.93, "HSE06-D3": -1.74, "ωB97M-V": -1.84}, {"member": "Hthd", "note": "0.6 per nm²; O bonded to the surface's Zr at 2.38 Å; the search also met a lower product of a reaction, at -1.92 eV in r²SCAN+rVV10; its class is unchecked against measurements", "r²SCAN+rVV10": -1.38, "rev-vdW-DF2": -1.06, "RPBE-D3": -1.05, "HSE06-D3": -1.44, "ωB97M-V": -1.52}], "agreement": {"margin": 0.05, "all methods": {"on_each_member's_sign": {"agree": 4, "disagree": 0}, "on_each_pair's_order": {"agree": 2, "disagree": 1, "too_close_to_tell": 3}}, "rev-vdW-DF2 against r²SCAN+rVV10": {"on_each_member's_sign": {"agree": 4, "disagree": 0}, "on_each_pair's_order": {"agree": 5, "disagree": 0, "too_close_to_tell": 1}, "mean_difference": 0.327, "mean_absolute_difference_as_percent_of_the_mean_size": 21.8, "mean_absolute_difference_in_changes_between_members_as_percent_of_their_mean_size": 18.1}, "RPBE-D3 against r²SCAN+rVV10": {"on_each_member's_sign": {"agree": 4, "disagree": 0}, "on_each_pair's_order": {"agree": 4, "disagree": 1, "too_close_to_tell": 1}, "mean_difference": 0.555, "mean_absolute_difference_as_percent_of_the_mean_size": 36.9, "mean_absolute_difference_in_changes_between_members_as_percent_of_their_mean_size": 87.2}, "HSE06-D3 against r²SCAN+rVV10": {"on_each_member's_sign": {"agree": 4, "disagree": 0}, "on_each_pair's_order": {"agree": 5, "disagree": 0, "too_close_to_tell": 1}, "mean_difference": -0.108, "mean_absolute_difference_as_percent_of_the_mean_size": 7.2, "mean_absolute_difference_in_changes_between_members_as_percent_of_their_mean_size": 20.8}, "ωB97M-V against r²SCAN+rVV10": {"on_each_member's_sign": {"agree": 4, "disagree": 0}, "on_each_pair's_order": {"agree": 4, "disagree": 0, "too_close_to_tell": 2}, "mean_difference": -0.178, "mean_absolute_difference_as_percent_of_the_mean_size": 11.8, "mean_absolute_difference_in_changes_between_members_as_percent_of_their_mean_size": 14.1}}}]}